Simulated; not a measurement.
{"material": "amorphous La₄₂Si₄₀Y₁₀Ti₈ oxide", "family": "silicate, aluminate and oxynitride glasses", "design": {"Al": 0, "Mg": 0, "Sr": 0, "La": 42, "Y": 10, "Sc": 0, "Ta": 0, "Ti": 8, "nitrogen": 0}, "nominal_atomic_percent": {"La": 15.33, "Si": 14.6, "Y": 3.65, "Ti": 2.92, "O": 63.5}, "method": "One small cell of this glass, which a learned potential quenched from the melt. r²SCAN in the DFT code relaxed the atoms without spin, in a cell whose volume the potential had set, and HSE06 was run on the result. A gap lies between a cell's highest filled and lowest empty levels at Γ, so tail and defect states count. The formation energy is from the elements' crystals and O₂ and N₂ molecules, with no correction. The quench is many orders of magnitude faster than any real melt's, and the glass has no hydrogen or pores, so a deposited film may be denser or lighter. This composition may crystallise or unmix when it is really melted.", "check_against_measurements": "None of these values has been checked against measurements.", "atoms_in_the_cell": {"La": 13, "O": 52, "Si": 12, "Ti": 2, "Y": 3}, "shows_crystalline_order": false, "formation_energy_ev_per_atom": -3.419, "r2scan_gap_ev": 3.796, "hse06_gap_ev": 5.092, "relaxation": {"converged": true, "steps": 11, "energy_change_ev": -0.165, "largest_force_left_ev_per_angstrom": 0.067}, "structure_from_the_learned_potential": {"cubic_cell_side_angstrom": 10.634, "positions_angstrom": {"La": [[7.555, 4.768, 1.439], [4.628, 9.257, 4.023], [4.036, 3.898, 8.741], [5.406, 10.113, 9.853], [0.825, 0.534, 9.344], [8.846, 7.471, 3.934], [2.97, 8.257, 7.446], [0.106, 4.6, 9.585], [4.263, 3.323, 4.473], [8.605, 7.896, 7.997], [0.641, 2.618, 6.212], [3.483, 6.448, 1.269], [7.44, 0.923, 3.398]], "O": [[3.751, 10.438, 7.635], [7.959, 5.451, 3.628], [5.372, 6.029, 7.894], [2.415, 9.077, 5.113], [8.336, 0.799, 5.754], [2.727, 10.304, 2.59], [8.724, 2.733, 2.627], [0.227, 4.958, 7.181], [9.565, 10.332, 2.567], [8.61, 3.972, 10.171], [4.197, 7.883, 9.454], [5.314, 2.466, 10.224], [6.722, 7.875, 9.277], [1.486, 7.028, 0.411], [2.486, 4.195, 5.981], [7.458, 6.511, 6.326], [1.176, 8.747, 8.914], [9.904, 3.869, 4.678], [5.325, 5.654, 10.413], [6.684, 0.571, 8.186], [9.382, 10.263, 8.027], [5.734, 3.397, 2.139], [2.81, 1.366, 5.475], [6.532, 2.607, 4.797], [10.343, 2.421, 8.47], [7.474, 2.983, 7.24], [2.963, 4.391, 2.649], [5.485, 5.073, 5.476], [1.645, 6.72, 5.722], [5.005, 7.744, 5.925], [5.343, 8.365, 1.396], [7.023, 8.99, 3.276], [7.839, 7.152, 1.614], [3.095, 7.248, 3.436], [3.628, 1.991, 1.723], [10.399, 9.137, 0.363], [10.01, 6.914, 9.533], [0.708, 2.112, 3.537], [2.536, 5.811, 8.061], [9.101, 8.872, 5.868], [1.367, 1.437, 0.98], [2.32, 4.05, 10.616], [0.503, 8.095, 3.7], [9.329, 0.822, 0.025], [5.86, 0.766, 1.548], [0.234, 0.252, 5.914], [0.212, 4.119, 1.978], [7.725, 9.585, 0.773], [3.207, 10.594, 10.553], [5.75, 0.222, 5.214], [4.744, 2.279, 6.953], [2.428, 2.031, 8.03]], "Si": [[10.158, 3.212, 3.198], [5.215, 2.21, 1.189], [0.509, 7.923, 10.159], [2.754, 0.62, 1.297], [3.44, 1.25, 6.971], [5.459, 6.864, 9.33], [1.709, 5.411, 6.716], [9.273, 10.167, 0.972], [1.89, 7.686, 4.406], [5.808, 6.403, 6.32], [6.922, 8.46, 1.707], [9.399, 10.388, 6.404]], "Ti": [[1.928, 3.358, 1.622], [6.533, 1.415, 6.505]], "Y": [[7.763, 4.284, 5.438], [8.255, 2.079, 9.096], [0.915, 10.5, 3.846]]}}, "structure_relaxed_by_dft": {"cubic_cell_side_angstrom": 10.634, "positions_angstrom": {"La": [[7.543, 4.768, 1.459], [4.633, 9.317, 4.055], [4.115, 3.874, 8.748], [5.363, 10.125, 9.885], [0.836, 0.536, 9.347], [8.825, 7.492, 3.901], [2.953, 8.236, 7.441], [0.092, 4.627, 9.553], [4.285, 3.329, 4.472], [8.532, 8.002, 7.987], [0.627, 2.597, 6.168], [3.429, 6.521, 1.232], [7.464, 0.935, 3.434]], "O": [[3.753, 10.438, 7.645], [7.965, 5.476, 3.624], [5.419, 6.017, 7.934], [2.433, 9.053, 5.108], [8.426, 0.904, 5.796], [2.719, 10.347, 2.611], [8.708, 2.749, 2.596], [0.271, 4.906, 7.149], [9.559, 10.26, 2.569], [8.629, 4.0, 10.175], [4.155, 7.857, 9.467], [5.324, 2.418, 10.264], [6.68, 7.908, 9.319], [1.406, 6.955, 0.326], [2.474, 4.172, 5.874], [7.457, 6.538, 6.325], [1.153, 8.744, 8.888], [9.891, 3.862, 4.656], [5.32, 5.677, 10.454], [6.696, 0.572, 8.184], [9.359, 10.281, 8.038], [5.764, 3.358, 2.17], [2.851, 1.36, 5.467], [6.552, 2.652, 4.804], [10.348, 2.428, 8.496], [7.464, 2.983, 7.273], [3.01, 4.427, 2.588], [5.478, 5.088, 5.499], [1.67, 6.71, 5.72], [5.001, 7.754, 5.982], [5.322, 8.37, 1.36], [6.981, 8.987, 3.264], [7.819, 7.154, 1.6], [3.137, 7.237, 3.429], [3.607, 2.027, 1.715], [10.375, 9.1, 0.346], [9.954, 6.93, 9.441], [0.586, 1.991, 3.627], [2.587, 5.755, 7.999], [9.056, 8.934, 5.839], [1.364, 1.479, 0.975], [2.364, 4.112, 10.579], [0.532, 8.049, 3.687], [9.339, 0.808, 0.05], [5.795, 0.726, 1.604], [0.297, 0.191, 5.989], [0.267, 4.025, 1.987], [7.696, 9.599, 0.775], [3.178, 10.59, 10.581], [5.799, 0.271, 5.187], [4.765, 2.261, 6.979], [2.437, 2.045, 8.024]], "Si": [[10.149, 3.16, 3.196], [5.213, 2.187, 1.23], [0.457, 7.905, 10.099], [2.726, 0.649, 1.31], [3.445, 1.249, 6.977], [5.445, 6.873, 9.36], [1.745, 5.369, 6.67], [9.261, 10.135, 0.974], [1.922, 7.662, 4.395], [5.812, 6.414, 6.346], [6.896, 8.458, 1.699], [9.424, 10.414, 6.417]], "Ti": [[1.995, 3.399, 1.554], [6.566, 1.455, 6.551]], "Y": [[7.775, 4.298, 5.434], [8.284, 2.085, 9.125], [0.9, 10.433, 3.868]]}}, "run_times": ["a learned potential's quench at 7 K/ps in LAMMPS, 4 melts to a run, 4 runs (400 to 403 atoms): 3,782 to 3,947 s each on 4 vCPUs (AMD EPYC).", "a learned potential's quench of 6 small cells in LAMMPS (82 atoms): 240 s on 4 vCPUs (AMD EPYC).", "r²SCAN relaxation, 6 runs (77 to 82 atoms): 48 to 94 s each on 16 vCPUs (AMD EPYC, Intel Xeon).", "r²SCAN single point, 6 runs (77 to 82 atoms): 7 to 20 s each on 16 vCPUs (AMD EPYC, Intel Xeon).", "HSE06 single point, 6 runs (77 to 82 atoms): 16 to 28 s each on 16 vCPUs (AMD EPYC, Intel Xeon)."]}